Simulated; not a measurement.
{"material": "Pnma Sb₂Se₃(100) on Pnma Sb₂S₃(100)", "family": "junctions of semiconductors and insulators", "design": {"substrate": "Sb2S3", "film": "Sb2Se3", "fit": 1}, "method": "One abrupt interface between two stoichiometric slabs in vacuum, at 0 K, with the film strained to the substrate. Indices are on the axes of each space group's standard setting. Each crystal was relaxed beforehand in r²SCAN+rVV10 in VASP. The learned potential PET-MAD ranked its faces and endings, and with D3 chose the arrangement, and but for magnetic metals and some other magnets set the film's thinning and inner displacements and each slab's far face, which DFT holds as they are. r²SCAN+rVV10 in our DFT code (PAW, 480 eV, dipole correction) relaxed up to 6 Å on each side of the interface, and the same atoms of each slab alone, for up to three pairs of endings. The values are those of the pair with the highest work of separation less the cost of its two cuts, which is the potential's less what the bare slabs gain in DFT. Band edges are those of the unstrained bulk crystals in HSE06, plus any spin–orbit shift from r²SCAN in VASP, lined up by the atoms' potentials in each slab's middle, and followed to the interface along any field there.", "check_against_measurements": {"summary": "The valence offsets were compared with published measurements on 103 pairs, whatever face was measured, and the conduction offsets on 40, many of them derived from measured gaps. They were 0.91 and 0.93 eV off (root mean square). Half of the valence offsets were within 0.38 eV, but 19 missed by over 1 eV, and the worst by 3.9 eV. Sorted afterwards, those with a face that is said to be made neutral by a partly filled plane, or with a warning of a field, did no better than predicting no change, and those with a gap of over 6 eV were about 1.2 eV off. The work and the dipole are unchecked. About a fifth of the library was added after this comparison: most of its magnets, ordered alloys and semimetals, every crystal of over 24 atoms, and those with Pr, Nd or a noble gas.", "properties": {"valence offset": {"bar": "missed, with a mean error in a change of 0.92 eV, against a bar of 0.35 and 1.76 for predicting no change", "least_change_taken_as_resolved": "0.95 eV"}, "conduction offset": {"bar": "missed, with a mean error in a change of 0.70 eV, against a bar of 0.35 and 1.42 for predicting no change", "least_change_taken_as_resolved": "0.95 eV"}}}, "warnings": ["Nothing tests how far the two crystals would react in time, or whether this interface could be grown. Other faces, endings or oxygen contents can give very different values."], "substrate": {"formula": "Sb2S3", "space_group": "Pnma", "lattice_lengths_A": [11.443, 3.839, 11.22], "face": "(100)", "cells_in_the_ending": 1, "outer_planes_before_relaxing": "S, SbS at 0.8 Å, SbS at 1.9 Å, SbS at 2.8 Å", "on_the_relaxed_bare_face": "each element's outermost atom lies at a depth of 0.0 Å for S and 0.7 Å for Sb", "hse06_gap_eV": 1.78, "r2scan_rvv10_gap_without_spin_orbit_coupling_eV": 1.47, "spin_orbit_coupling_included": true, "bare_ionisation_energy_eV": 5.76, "bare_electron_affinity_eV": 3.98}, "film": {"formula": "Sb2Se3", "space_group": "Pnma", "lattice_lengths_A": [11.993, 3.991, 11.636], "face": "(100)", "cells_in_the_ending": 1, "outer_planes_before_relaxing": "Se, SbSe at 0.9 Å, SbSe at 2.0 Å, SbSe at 3.0 Å", "on_the_relaxed_bare_face": "each element's outermost atom lies at a depth of 0.0 Å for Se and 1.0 Å for Sb", "note": "The lattice lengths are the unstrained crystal's, and the bare levels the strained film's.", "hse06_gap_eV": 1.34, "r2scan_rvv10_gap_without_spin_orbit_coupling_eV": 1.12, "spin_orbit_coupling_included": true, "bare_ionisation_energy_eV": 5.44, "bare_electron_affinity_eV": 4.1}, "fit": "1 cell of Sb₂Se₃(100) on 1 of Sb₂S₃(100), with [010] along [010], in 43.1 Å² and 80 atoms; the film is strained by −3.6% and −3.8% in the plane and +4.3% along its normal", "values": {"valence_offset_eV": 0.24, "conduction_offset_eV": -0.2, "work_of_separation_J_per_m2": 0.43, "shortest_distance_across_A": 3.38, "interface_dipole_eV": -0.08, "alignment": "straddling (type I), with the lower conduction edge in Sb₂Se₃ and the higher valence edge in Sb₂Se₃"}, "standard_errors": {}, "definitions": {"valence_offset_eV": "The film's valence edge less the substrate's.", "conduction_offset_eV": "The film's conduction edge less the substrate's.", "work_of_separation_J_per_m2": "The energy to part the interface into two relaxed slabs, with the film still strained.", "shortest_distance_across_A": "The shortest distance between an atom of the substrate and one of the film.", "interface_dipole_eV": "How far joining raises the film's levels against the substrate's, from where a common vacuum level puts them."}, "search": ["the learned potential PET-MAD, with D3's dispersion, relaxed 32 placings, and has a work of separation of 0.41 J/m² for this one", "Sb₂S₃ ends, before relaxing and in one cell of its face, in S, SbS at 0.8 Å, SbS at 1.9 Å, SbS at 2.8 Å", "Sb₂Se₃ ends, before relaxing and in one cell of its face, in Se, SbSe at 0.9 Å, SbSe at 2.0 Å, SbSe at 3.0 Å"], "other_endings": [], "bonding": "shortest distance across 3.38 Å (Se–S, the film's atom first); contacts within 1.17 times their covalent radii and 0.7 Å of both atoms' shortest: none", "structure": {"cell_A": [[3.839, 0.0, 0.0], [0.0, 11.22, 0.0], [0.0, 0.0, 60.48]], "symbols": "S Sb S S Sb Sb S S Sb S S Sb S S Sb Sb S S Sb S S Sb S S Sb Sb S S Sb S S Sb S S Sb Sb S S Sb S Se Sb Se Se Sb Sb Se Se Sb Se Se Sb Se Se Sb Sb Se Se Sb Se Se Sb Se Se Sb Sb Se Se Sb Se Se Sb Se Se Sb Sb Se Se Sb Se", "substrate_atoms": 40, "positions_from_the_learned_potential_A": [[0.95, 2.08, 6.64], [2.87, 0.43, 7.33], [2.87, 4.95, 7.38], [0.96, 9.77, 8.45], [0.95, 3.83, 8.56], [2.87, 7.6, 9.31], [2.87, 1.31, 9.6], [0.95, 6.25, 10.35], [0.95, 10.8, 10.69], [2.87, 9.02, 11.36], [0.96, 3.47, 12.37], [2.88, 5.22, 13.02], [2.88, 0.68, 13.29], [0.96, 6.98, 14.14], [0.96, 1.95, 14.38], [2.88, 9.27, 15.04], [2.88, 4.24, 15.28], [0.96, 10.54, 16.13], [0.96, 6.0, 16.4], [2.88, 7.75, 17.06], [0.96, 2.14, 18.09], [2.88, 0.39, 18.74], [2.88, 4.93, 19.01], [0.96, 9.85, 19.86], [0.96, 3.66, 20.11], [2.88, 7.56, 20.76], [2.88, 1.37, 21.01], [0.96, 6.29, 21.85], [0.96, 10.83, 22.13], [2.88, 9.08, 22.78], [0.97, 3.48, 23.82], [2.89, 5.23, 24.48], [2.89, 0.69, 24.75], [0.97, 7.0, 25.6], [0.97, 1.96, 25.84], [2.89, 9.28, 26.52], [2.89, 4.24, 26.74], [0.97, 10.53, 27.62], [0.96, 6.01, 27.85], [2.88, 7.75, 28.53], [2.89, 7.6, 53.84], [0.97, 5.93, 52.87], [0.97, 10.7, 52.96], [2.89, 3.89, 51.6], [2.89, 9.39, 51.7], [0.96, 1.76, 50.64], [0.97, 6.97, 50.5], [2.88, 0.24, 49.5], [2.89, 5.06, 49.28], [0.97, 3.22, 48.41], [2.89, 8.83, 47.41], [0.97, 10.62, 46.58], [0.96, 5.94, 46.4], [2.89, 1.34, 45.37], [2.88, 7.32, 45.16], [0.97, 3.55, 44.39], [0.97, 9.54, 44.19], [2.89, 4.94, 43.15], [2.89, 0.26, 42.98], [0.97, 2.04, 42.14], [2.89, 7.66, 41.15], [0.97, 5.87, 40.33], [0.97, 10.54, 40.15], [2.89, 3.92, 39.11], [2.89, 9.17, 38.9], [0.97, 1.72, 38.14], [0.97, 6.94, 37.93], [2.88, 0.32, 36.9], [2.89, 5.01, 36.72], [0.97, 3.22, 35.89], [2.89, 8.85, 34.88], [0.96, 10.64, 34.02], [0.96, 5.92, 33.88], [2.89, 1.36, 32.79], [2.88, 7.32, 32.65], [0.96, 3.6, 31.8], [0.97, 9.54, 31.64], [2.88, 5.01, 30.59], [2.88, 0.27, 30.42], [0.96, 2.07, 29.58]], "relaxed_positions_A": [[0.95, 2.08, 6.64], [2.87, 0.43, 7.33], [2.87, 4.95, 7.38], [0.96, 9.77, 8.45], [0.95, 3.83, 8.56], [2.87, 7.6, 9.31], [2.87, 1.31, 9.6], [0.95, 6.25, 10.35], [0.95, 10.8, 10.69], [2.87, 9.02, 11.36], [0.96, 3.47, 12.37], [2.88, 5.22, 13.02], [2.88, 0.68, 13.29], [0.96, 6.98, 14.14], [0.96, 1.95, 14.38], [2.88, 9.27, 15.04], [2.88, 4.24, 15.28], [0.96, 10.54, 16.13], [0.96, 6.0, 16.4], [2.88, 7.75, 17.06], [0.96, 2.14, 18.09], [2.88, 0.39, 18.74], [2.88, 4.93, 19.01], [0.96, 9.85, 19.86], [0.96, 3.66, 20.11], [2.88, 7.56, 20.76], [2.88, 1.37, 21.01], [0.96, 6.29, 21.85], [0.96, 10.83, 22.13], [2.88, 9.08, 22.78], [0.97, 3.47, 23.82], [2.89, 5.22, 24.48], [2.88, 0.67, 24.75], [0.97, 6.99, 25.6], [0.97, 1.95, 25.84], [2.89, 9.28, 26.52], [2.89, 4.24, 26.74], [0.97, 10.53, 27.62], [0.97, 6.01, 27.86], [2.88, 7.76, 28.53], [2.89, 7.6, 53.82], [0.97, 5.93, 52.85], [0.97, 10.7, 52.94], [2.89, 3.89, 51.58], [2.89, 9.38, 51.68], [0.96, 1.76, 50.62], [0.97, 6.97, 50.48], [2.88, 0.23, 49.48], [2.88, 5.05, 49.26], [0.97, 3.21, 48.39], [2.88, 8.82, 47.39], [0.96, 10.61, 46.56], [0.96, 5.93, 46.38], [2.89, 1.34, 45.35], [2.88, 7.31, 45.15], [0.97, 3.55, 44.37], [0.97, 9.53, 44.17], [2.89, 4.94, 43.13], [2.89, 0.25, 42.96], [0.97, 2.04, 42.13], [2.89, 7.65, 41.13], [0.97, 5.86, 40.31], [0.97, 10.53, 40.13], [2.88, 3.92, 39.09], [2.89, 9.16, 38.88], [0.96, 1.71, 38.12], [0.97, 6.94, 37.91], [2.88, 0.32, 36.88], [2.89, 5.01, 36.7], [0.97, 3.21, 35.87], [2.88, 8.84, 34.88], [0.96, 10.64, 34.03], [0.96, 5.92, 33.88], [2.88, 1.36, 32.77], [2.88, 7.33, 32.66], [0.96, 3.6, 31.79], [0.96, 9.56, 31.66], [2.88, 5.02, 30.58], [2.88, 0.26, 30.41], [0.96, 2.08, 29.57]], "largest_force_eV_per_A": 0.01}, "run_times": ["structure search with the learned potential PET-MAD and D3 (80 atoms): 147 s on 16 vCPUs (AMD EPYC).", "r²SCAN+rVV10 potentials and edges of a bulk crystal in our DFT code, 2 runs (20 atoms): 6 to 27 s each on 16 vCPUs (AMD EPYC).", "HSE06 band edges of a bulk crystal in our DFT code, 2 runs (20 atoms): 18 to 43 s each on 16 vCPUs (AMD EPYC).", "r²SCAN+rVV10 relaxation of a slab in our DFT code, 3 runs (40 to 80 atoms): 21 to 100 s each on 16 vCPUs (AMD EPYC).", "r²SCAN+rVV10 single point of a slab in our DFT code, 3 runs (40 to 80 atoms): 16 to 64 s each on 16 vCPUs (AMD EPYC)."]}